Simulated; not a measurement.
{"material": "Fm-3m PbTe(110) on Pm-3m LaAlO₃(110)", "family": "junctions of semiconductors and insulators", "design": {"substrate": "LaAlO3 Pm-3m", "film": "PbTe", "fit": 1}, "method": "One abrupt interface between two stoichiometric slabs in vacuum, at 0 K, with the film strained to the substrate. Indices are on the axes of each space group's standard setting. Each crystal was relaxed beforehand in r²SCAN+rVV10 in VASP. The learned potential PET-MAD ranked its faces and endings, and with D3 chose the arrangement, and but for magnetic metals and some other magnets set the film's thinning and inner displacements and each slab's far face, which DFT holds as they are. r²SCAN+rVV10 in our DFT code (PAW, 480 eV, dipole correction) relaxed up to 6 Å on each side of the interface, and the same atoms of each slab alone, for up to three pairs of endings. The values are those of the pair with the highest work of separation less the cost of its two cuts, which is the potential's less what the bare slabs gain in DFT. Band edges are those of the unstrained bulk crystals in HSE06, plus any spin–orbit shift, lined up by the atoms' potentials in each slab's middle, and followed to the interface along any field there. The spin–orbit shifts of PbTe are HSE06's own, on that build. They're how far the whole zone's edges move, against the mean potential, when the coupling is turned on. The spin–orbit shifts of LaAlO₃ are from r²SCAN in VASP.", "check_against_measurements": {"summary": "The valence offsets were compared with published measurements on 103 pairs, whatever face was measured, and the conduction offsets on 40, many of them derived from measured gaps. They were 0.91 and 0.93 eV off (root mean square). Half of the valence offsets were within 0.38 eV, but 19 missed by over 1 eV, and the worst by 3.9 eV. Sorted afterwards, those with a face that is said to be made neutral by a partly filled plane, or with a warning of a field, did no better than predicting no change, and those with a gap of over 6 eV were about 1.2 eV off. The work and the dipole are unchecked. About a fifth of the library was added after this comparison: most of its magnets, ordered alloys and semimetals, every crystal of over 24 atoms, and those with Pr, Nd or a noble gas.", "properties": {"valence offset": {"bar": "missed, with a mean error in a change of 0.92 eV, against a bar of 0.35 and 1.76 for predicting no change", "least_change_taken_as_resolved": "0.95 eV"}, "conduction offset": {"bar": "missed, with a mean error in a change of 0.70 eV, against a bar of 0.35 and 1.42 for predicting no change", "least_change_taken_as_resolved": "0.95 eV"}}}, "known_limit": "Our DFT code often warns that a k-mesh, which is shifted off Γ, lacks the crystal's symmetry. For 107 bulk crystals with that warning, the HSE06 gaps were within 0.1 eV of VASP's. Its effect on the slabs is untested.", "warnings": ["Nothing tests how far the two crystals would react in time, or whether this interface could be grown. Other faces, endings or oxygen contents can give very different values."], "caution": "Some of these results are doubtful; see the notes after them.", "substrate": {"formula": "LaAlO3", "space_group": "Pm-3m", "lattice_lengths_A": [3.775, 3.775, 3.775], "face": "(110)", "cells_in_the_ending": 1, "outer_planes_before_relaxing": "O, LaAlO at 1.3 Å, O₂ at 2.7 Å (the cut goes through a plane of O₂, and leaves it partly filled, with O)", "on_the_relaxed_bare_face": "each element's outermost atom lies at a depth of 0.0 Å for O, 0.9 Å for La and 1.1 Å for Al", "hse06_gap_eV": 4.87, "r2scan_rvv10_gap_without_spin_orbit_coupling_eV": 4.0, "spin_orbit_coupling_included": true, "bare_ionisation_energy_eV": 7.4, "bare_electron_affinity_eV": 2.53}, "film": {"formula": "PbTe", "space_group": "Fm-3m", "lattice_lengths_A": [6.508, 6.508, 6.508], "face": "(110)", "cells_in_the_ending": 1, "outer_planes_before_relaxing": "PbTe, PbTe at 2.3 Å", "on_the_relaxed_bare_face": "each element's outermost atom lies at a depth of 0.0 Å for Te and 0.2 Å for Pb", "note": "The lattice lengths are the unstrained crystal's, and the bare levels the strained film's.", "hse06_gap_eV": 0.2, "r2scan_rvv10_gap_without_spin_orbit_coupling_eV": 1.03, "spin_orbit_coupling_included": true, "bare_ionisation_energy_eV": 4.74, "bare_electron_affinity_eV": 4.54}, "fit": "2 cells of PbTe(110) on 3 of LaAlO₃(110), with [001] along [1-11], in 60.5 Å² and 145 atoms; the film is strained by +0.5% and +0.5% in the plane and −0.3% along its normal", "values": {"valence_offset_eV": 2.79, "conduction_offset_eV": -1.88, "work_of_separation_J_per_m2": 0.61, "shortest_distance_across_A": 2.31, "interface_dipole_eV": 0.14, "alignment": "straddling (type I), with the lower conduction edge in PbTe and the higher valence edge in PbTe"}, "standard_errors": {}, "definitions": {"valence_offset_eV": "The film's valence edge less the substrate's.", "conduction_offset_eV": "The film's conduction edge less the substrate's.", "work_of_separation_J_per_m2": "The energy to part the interface into two relaxed slabs, with the film still strained.", "shortest_distance_across_A": "The shortest distance between an atom of the substrate and one of the film.", "interface_dipole_eV": "How far joining raises the film's levels against the substrate's, from where a common vacuum level puts them."}, "search": ["the learned potential PET-MAD, with D3's dispersion, relaxed 32 placings, and has a work of separation of 0.68 J/m² for this one", "LaAlO₃ ends, before relaxing and in one cell of its face, in O, LaAlO at 1.3 Å, O₂ at 2.7 Å (the cut goes through a plane of O₂, and leaves it partly filled, with O)", "PbTe ends, before relaxing and in one cell of its face, in PbTe, PbTe at 2.3 Å"], "other_endings": [], "bonding": "shortest distance across 2.31 Å (Pb–O, the film's atom first); contacts within 1.17 times their covalent radii and 0.7 Å of both atoms' shortest: Pb–O 3.3 per nm² at 2.31–2.41 Å, Te–Al 1.7 per nm² at 2.90 Å, Te–La 3.3 per nm² at 3.40–3.48 Å", "structure": {"cell_A": [[3.775, 5.338, 0.0], [-7.55, 5.338, 0.0], [0.0, 0.0, 56.0]], "symbols": "O La Al O O O La Al O O O La Al O O O La Al O O O La Al O O O La Al O O O La Al O O O La Al O O O La Al O O O La Al O O O La Al O O O La Al O O O La Al O O O La Al O O O La Al O O O La Al O O O La Al O O O La Al O O O La Al O O O La Al O O O La Al O O Pb Te Pb Te Pb Te Pb Te Pb Te Pb Te Pb Te Pb Te Pb Te Pb Te Pb Te Pb Te Pb Te Pb Te Pb Te Pb Te Pb Te Pb Te Pb Te Pb Te", "substrate_atoms": 105, "positions_from_the_learned_potential_A": [[-5.66, 4.32, 7.51], [-3.77, 10.61, 8.47], [-1.89, 8.16, 8.58], [-3.77, 7.87, 8.41], [-1.89, 6.62, 9.72], [-1.89, 9.23, 10.03], [-3.78, 7.99, 11.22], [-5.66, 5.34, 11.19], [0.0, 0.02, 11.19], [-5.66, 4.06, 12.6], [-1.89, 6.72, 12.48], [-3.77, 5.34, 13.87], [-1.89, 8.01, 13.87], [-3.77, 8.01, 13.87], [-1.89, 6.67, 15.2], [-5.66, 4.0, 15.2], [-3.77, 8.01, 16.54], [-1.89, 5.34, 16.54], [-3.77, 5.34, 16.54], [-1.89, 9.34, 17.87], [-1.89, 6.67, 17.87], [-3.77, 5.34, 19.21], [-1.89, 8.01, 19.21], [-3.77, 8.01, 19.21], [-1.88, 6.71, 20.6], [-5.67, 4.05, 20.49], [-3.78, 7.99, 21.82], [-1.89, 5.32, 21.88], [-3.78, 5.35, 21.89], [-1.94, 9.24, 23.05], [-1.87, 6.56, 23.37], [-3.75, 5.24, 24.64], [-1.92, 8.1, 24.42], [-3.77, 7.81, 24.56], [-5.77, 4.14, 25.65], [1.89, 4.32, 7.51], [0.0, 5.28, 8.47], [1.89, 2.82, 8.58], [0.0, 2.53, 8.41], [-5.66, 6.62, 9.72], [1.89, 3.9, 10.03], [-0.0, 2.65, 11.22], [1.89, 5.34, 11.19], [0.0, 5.36, 11.19], [1.89, 4.06, 12.6], [-5.66, 6.72, 12.48], [0.0, 0.0, 13.87], [1.89, 2.67, 13.87], [0.0, 2.67, 13.87], [-5.66, 6.67, 15.2], [1.89, 4.0, 15.2], [0.0, 2.67, 16.54], [-5.66, 5.34, 16.54], [0.0, 0.0, 16.54], [1.89, 4.0, 17.87], [-5.66, 6.67, 17.87], [0.0, 0.0, 19.21], [-5.66, 8.01, 19.21], [0.0, 2.67, 19.21], [-5.65, 6.72, 20.6], [1.89, 4.04, 20.51], [-0.02, 2.66, 21.86], [-5.67, 5.34, 21.88], [-0.0, 0.05, 21.87], [1.97, 3.94, 23.11], [-5.67, 6.55, 23.39], [3.74, 5.3, 24.58], [1.91, 2.73, 24.45], [0.04, 2.62, 24.46], [1.92, 4.03, 25.73], [-1.89, 4.32, 7.51], [-3.77, 5.28, 8.47], [-1.89, 2.82, 8.58], [0.0, 7.87, 8.41], [1.89, 6.62, 9.72], [-1.89, 3.9, 10.03], [-0.0, 7.99, 11.22], [-1.89, 5.34, 11.19], [-3.77, 5.36, 11.19], [-1.89, 4.06, 12.6], [-1.89, 1.38, 12.48], [0.0, 5.34, 13.87], [-1.89, 2.67, 13.87], [-3.77, 2.67, 13.87], [-1.89, 1.33, 15.2], [-1.89, 4.0, 15.2], [-0.0, 8.01, 16.54], [1.89, 5.34, 16.54], [0.0, 5.34, 16.54], [-1.89, 4.0, 17.87], [-1.89, 1.33, 17.87], [0.0, 5.34, 19.21], [-1.89, 2.67, 19.21], [-0.0, 8.01, 19.21], [-1.9, 1.38, 20.6], [-1.88, 4.06, 20.48], [-3.77, 2.67, 21.86], [1.9, 5.34, 21.88], [0.01, 5.33, 21.91], [-1.91, 3.87, 23.03], [1.89, 6.59, 23.38], [0.01, 5.3, 24.54], [-1.87, 2.79, 24.53], [-0.04, 7.96, 24.56], [-1.81, 4.36, 25.54], [-2.03, 4.09, 48.32], [-0.15, 6.74, 48.49], [1.74, 5.41, 46.41], [-0.15, 2.74, 46.28], [-2.04, 4.08, 43.86], [-0.15, 6.75, 43.86], [1.74, 5.41, 41.57], [-0.15, 2.74, 41.57], [-2.04, 4.08, 39.28], [-0.15, 6.75, 39.28], [1.74, 5.41, 36.98], [-0.15, 2.74, 36.98], [-2.04, 4.08, 34.69], [-0.15, 6.75, 34.69], [1.74, 5.41, 32.4], [-0.15, 2.74, 32.4], [-2.06, 3.68, 29.73], [-0.22, 6.71, 30.28], [1.36, 4.29, 27.9], [-1.61, 1.66, 27.17], [-5.8, 6.76, 48.32], [-3.93, 9.41, 48.49], [-2.04, 8.08, 46.41], [-3.92, 5.41, 46.28], [-5.81, 6.75, 43.86], [-3.92, 9.41, 43.86], [-2.04, 8.08, 41.57], [-3.92, 5.41, 41.57], [-5.81, 6.75, 39.28], [-3.92, 9.41, 39.28], [-2.04, 8.08, 36.98], [-3.92, 5.41, 36.98], [-5.81, 6.75, 34.69], [-3.92, 9.41, 34.69], [-2.04, 8.08, 32.4], [-3.92, 5.41, 32.4], [-5.65, 6.69, 30.23], [-3.79, 9.48, 29.98], [-1.66, 8.59, 27.79], [-3.75, 5.75, 28.02]], "relaxed_positions_A": [[-5.66, 4.32, 7.51], [-3.77, 10.61, 8.47], [-1.89, 8.16, 8.58], [-3.77, 7.87, 8.41], [-1.89, 6.62, 9.72], [-1.89, 9.23, 10.03], [-3.78, 7.99, 11.22], [-5.66, 5.34, 11.19], [0.0, 0.02, 11.19], [-5.66, 4.06, 12.6], [-1.89, 6.72, 12.48], [-3.77, 5.34, 13.87], [-1.89, 8.01, 13.87], [-3.77, 8.01, 13.87], [-1.89, 6.67, 15.2], [-5.66, 4.0, 15.2], [-3.77, 8.01, 16.54], [-1.89, 5.34, 16.54], [-3.77, 5.34, 16.54], [-1.89, 9.34, 17.87], [-1.89, 6.67, 17.87], [-3.77, 5.34, 19.21], [-1.89, 8.01, 19.21], [-3.77, 8.01, 19.21], [-1.88, 6.72, 20.61], [-5.67, 4.06, 20.48], [-3.78, 7.98, 21.84], [-1.89, 5.32, 21.89], [-3.78, 5.36, 21.88], [-1.93, 9.24, 23.04], [-1.86, 6.57, 23.38], [-3.76, 5.26, 24.65], [-1.92, 8.12, 24.43], [-3.77, 7.83, 24.56], [-5.76, 4.17, 25.64], [1.89, 4.32, 7.51], [0.0, 5.28, 8.47], [1.89, 2.82, 8.58], [0.0, 2.53, 8.41], [-5.66, 6.62, 9.72], [1.89, 3.9, 10.03], [-0.0, 2.65, 11.22], [1.89, 5.34, 11.19], [0.0, 5.36, 11.19], [1.89, 4.06, 12.6], [-5.66, 6.72, 12.48], [0.0, 0.0, 13.87], [1.89, 2.67, 13.87], [0.0, 2.67, 13.87], [-5.66, 6.67, 15.2], [1.89, 4.0, 15.2], [0.0, 2.67, 16.54], [-5.66, 5.34, 16.54], [0.0, 0.0, 16.54], [1.89, 4.0, 17.87], [-5.66, 6.67, 17.87], [0.0, 0.0, 19.21], [-5.66, 8.01, 19.21], [0.0, 2.67, 19.21], [-5.65, 6.73, 20.61], [1.89, 4.06, 20.5], [-0.02, 2.66, 21.88], [-5.67, 5.34, 21.89], [-0.0, 0.05, 21.87], [1.97, 3.94, 23.11], [-5.68, 6.55, 23.41], [3.73, 5.31, 24.64], [1.9, 2.75, 24.46], [0.03, 2.62, 24.46], [1.91, 4.04, 25.74], [-1.89, 4.32, 7.51], [-3.77, 5.28, 8.47], [-1.89, 2.82, 8.58], [0.0, 7.87, 8.41], [1.89, 6.62, 9.72], [-1.89, 3.9, 10.03], [-0.0, 7.99, 11.22], [-1.89, 5.34, 11.19], [-3.77, 5.36, 11.19], [-1.89, 4.06, 12.6], [-1.89, 1.38, 12.48], [0.0, 5.34, 13.87], [-1.89, 2.67, 13.87], [-3.77, 2.67, 13.87], [-1.89, 1.33, 15.2], [-1.89, 4.0, 15.2], [0.0, 8.01, 16.54], [1.89, 5.34, 16.54], [0.0, 5.34, 16.54], [-1.89, 4.0, 17.87], [-1.89, 1.33, 17.87], [0.0, 5.34, 19.21], [-1.89, 2.67, 19.21], [0.0, 8.01, 19.21], [-1.9, 1.39, 20.6], [-1.88, 4.07, 20.47], [-3.77, 2.66, 21.88], [1.9, 5.34, 21.89], [0.01, 5.33, 21.91], [-1.92, 3.86, 23.04], [1.88, 6.6, 23.38], [0.02, 5.32, 24.58], [-1.87, 2.8, 24.55], [-0.04, 7.97, 24.57], [-1.81, 4.38, 25.53], [-2.02, 4.04, 48.3], [-0.14, 6.69, 48.47], [1.75, 5.36, 46.38], [-0.14, 2.69, 46.26], [-2.03, 4.03, 43.84], [-0.14, 6.7, 43.84], [1.75, 5.36, 41.55], [-0.14, 2.69, 41.55], [-2.03, 4.03, 39.25], [-0.14, 6.7, 39.25], [1.75, 5.36, 36.96], [-0.14, 2.69, 36.96], [-2.03, 4.03, 34.67], [-0.14, 6.7, 34.67], [1.75, 5.36, 32.38], [-0.14, 2.69, 32.38], [-2.1, 3.73, 29.88], [-0.22, 6.65, 30.26], [1.35, 4.29, 27.96], [-1.66, 1.67, 27.21], [-5.8, 6.71, 48.3], [-3.92, 9.36, 48.47], [-2.03, 8.03, 46.38], [-3.92, 5.36, 46.26], [-5.8, 6.7, 43.84], [-3.92, 9.37, 43.84], [-2.03, 8.03, 41.55], [-3.92, 5.36, 41.55], [-5.8, 6.7, 39.25], [-3.92, 9.37, 39.25], [-2.03, 8.03, 36.96], [-3.92, 5.36, 36.96], [-5.8, 6.7, 34.67], [-3.92, 9.37, 34.67], [-2.03, 8.03, 32.38], [-3.92, 5.36, 32.38], [-5.66, 6.67, 30.21], [-3.76, 9.43, 29.94], [-1.58, 8.5, 27.79], [-3.75, 5.71, 28.02]], "largest_force_eV_per_A": 0.051}, "notes_on_the_results": {"warnings": ["LaAlO₃'s bare levels, and so the dipole, are those of its partly filled plane, and may be far from a real surface's. So may the line-up, where the crystals hardly bond.", "Spin–orbit coupling may close or invert PbTe's gap, so its edges may be out by a few tenths of an eV.", "The joined cell has rearranged, moving an atom of Te in PbTe by 1.9 Å, and another search could end elsewhere.", "The comparison with measurements had no search of the whole zone, and took every spin–orbit shift from r²SCAN, so it doesn't test how the edges of PbTe are found here."]}, "run_times": ["structure search with the learned potential PET-MAD and D3 (145 atoms): 365 s on 16 vCPUs (Intel Xeon).", "r²SCAN+rVV10 potentials and edges of a bulk crystal in our DFT code, 2 runs (2 to 5 atoms): 4 to 8 s each on 16 vCPUs (AMD EPYC, Intel Xeon).", "HSE06 band edges of a bulk crystal in our DFT code, 2 runs (2 to 5 atoms): 5 to 7 s each on 16 vCPUs (AMD EPYC).", "r²SCAN+rVV10 relaxation of a slab in our DFT code, 3 runs (40 to 145 atoms): 44 to 998 s each on 16 vCPUs (AMD EPYC, Intel Xeon).", "r²SCAN+rVV10 single point of a slab in our DFT code, 3 runs (40 to 145 atoms): 54 to 281 s each on 16 vCPUs (Intel Xeon).", "HSE06 band edges of LaAlO₃, at listed points and over the zone, in our DFT code (5 atoms): 9 s on 16 vCPUs (AMD EPYC).", "HSE06 band edges of PbTe, at listed points and over the zone, in our DFT code (2 atoms): 8 s on 16 vCPUs (AMD EPYC).", "HSE06 band edges of PbTe over the zone, without and with spin–orbit coupling, each started from r²SCAN, in our DFT code (2 atoms): 23 s on 16 vCPUs (Intel Xeon)."]}